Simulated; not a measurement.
{"material": "Cmc2₁ Zn₂PN₃(100) on P4₁2₁2 SiO₂(101)", "family": "junctions of semiconductors and insulators", "design": {"substrate": "SiO2 P4_12_12", "film": "Zn2PN3", "fit": 1}, "method": "One abrupt interface between two stoichiometric slabs in vacuum, at 0 K, with the film strained to the substrate. Indices are on the axes of each space group's standard setting. Each crystal was relaxed beforehand in r²SCAN+rVV10 in VASP. The learned potential PET-MAD ranked its faces and endings, and with D3 chose the arrangement, and but for magnetic metals and some other magnets set the film's thinning and inner displacements and each slab's far face, which DFT holds as they are. r²SCAN+rVV10 in our DFT code (PAW, 480 eV, dipole correction) relaxed up to 6 Å on each side of the interface, and the same atoms of each slab alone, for up to three pairs of endings. The values are those of the pair with the highest work of separation less the cost of its two cuts, which is the potential's less what the bare slabs gain in DFT. That pair's bare substrate is then looked up in a table, made once beforehand, of the slabs that this library's calculations relaxed for the same cut of that face. The lowest in the same cell and on the same k-mesh is taken, unless one on another mesh, or in a smaller cell that tiles this one, is clearly lower. Any with more paired anions is passed over. The table's slab is run as it stands, in this cell and on this k-mesh, and here it's 0.41 J/m² lower than the search's own. So the work of separation, the substrate's bare levels and the dipole are that slab's. The bare film is the search's own, and may not be its lowest. The field that carries the joined cell's band edges to the interface is still fitted with the search's own slab. Band edges are those of the unstrained bulk crystals in HSE06, plus any spin–orbit shift, lined up by the atoms' potentials in each slab's middle, and followed to the interface along any field there. The spin–orbit shifts of Zn₂PN₃ are from r²SCAN in VASP.", "check_against_measurements": {"summary": "The valence offsets were compared with published measurements on 103 pairs, whatever face was measured, and the conduction offsets on 40, many of them derived from measured gaps. They were 0.91 and 0.93 eV off (root mean square). Half of the valence offsets were within 0.38 eV, but 19 missed by over 1 eV, and the worst by 3.9 eV. Sorted afterwards, those with a face that is said to be made neutral by a partly filled plane, or with a warning of a field, did no better than predicting no change, and those with a gap of over 6 eV were about 1.2 eV off. The work and the dipole are unchecked. About a fifth of the library was added after this comparison: most of its magnets, ordered alloys and semimetals, every crystal of over 24 atoms, and those with Pr, Nd or a noble gas.", "properties": {"valence offset": {"bar": "missed, with a mean error in a change of 0.92 eV, against a bar of 0.35 and 1.76 for predicting no change", "least_change_taken_as_resolved": "0.95 eV"}, "conduction offset": {"bar": "missed, with a mean error in a change of 0.70 eV, against a bar of 0.35 and 1.42 for predicting no change", "least_change_taken_as_resolved": "0.95 eV"}}}, "warnings": ["Nothing tests how far the two crystals would react in time, or whether this interface could be grown. Other faces, endings or oxygen contents can give very different values."], "caution": "Some of these results are doubtful; see the notes after them.", "substrate": {"formula": "SiO2", "space_group": "P4_12_12", "lattice_lengths_A": [4.954, 4.954, 6.855], "face": "(101)", "cells_in_the_ending": 1, "outer_planes_before_relaxing": "O, SiO at 1.5 Å, SiO₂ at 2.0 Å, SiO₂ at 2.5 Å", "on_the_relaxed_bare_face": "each element's outermost atom lies at a depth of 0.0 Å for O and 0.7 Å for Si", "hse06_gap_eV": 7.56, "r2scan_rvv10_gap_without_spin_orbit_coupling_eV": 6.27, "spin_orbit_coupling_included": false, "bare_ionisation_energy_eV": 8.78, "bare_electron_affinity_eV": 1.22}, "film": {"formula": "Zn2PN3", "space_group": "Cmc2_1", "lattice_lengths_A": [9.309, 5.438, 4.92], "face": "(100)", "cells_in_the_ending": 1, "outer_planes_before_relaxing": "Zn₂N₂, P₂N₂ at 1.5 Å, Zn₂N₂ at 3.0 Å", "on_the_relaxed_bare_face": "each element's outermost atom lies at a depth of 0.0 Å for N, 0.1 Å for Zn and 1.3 Å for P", "note": "The lattice lengths are the unstrained crystal's, and the bare levels the strained film's.", "hse06_gap_eV": 4.21, "r2scan_rvv10_gap_without_spin_orbit_coupling_eV": 3.13, "spin_orbit_coupling_included": true, "bare_ionisation_energy_eV": 6.25, "bare_electron_affinity_eV": 2.04}, "fit": "3 cells of Zn₂PN₃(100) on 2 of SiO₂(101), with [001] along [010], in 83.8 Å² and 264 atoms; the film is strained by +3.7% and +0.7% in the plane and −1.4% along its normal", "values": {"valence_offset_eV": 2.15, "conduction_offset_eV": -1.19, "work_of_separation_J_per_m2": 0.78, "shortest_distance_across_A": 1.83, "interface_dipole_eV": -0.37, "alignment": "straddling (type I), with the lower conduction edge in Zn₂PN₃ and the higher valence edge in Zn₂PN₃"}, "standard_errors": {"valence_offset_eV": 0.15, "conduction_offset_eV": 0.15, "interface_dipole_eV": 0.15}, "definitions": {"valence_offset_eV": "The film's valence edge less the substrate's.", "conduction_offset_eV": "The film's conduction edge less the substrate's.", "work_of_separation_J_per_m2": "The energy to part the interface into two relaxed slabs, with the film still strained.", "shortest_distance_across_A": "The shortest distance between an atom of the substrate and one of the film.", "interface_dipole_eV": "How far joining raises the film's levels against the substrate's, from where a common vacuum level puts them.", "standard_errors": "Rough allowances for tied endings, a field in a slab, charge in r²SCAN's bands or a semimetal's gap on the k-mesh. They aren't statistical, and leave out the method's own error."}, "search": ["the learned potential PET-MAD, with D3's dispersion, relaxed 32 placings, and has a work of separation of 1.18 J/m² for this one, against its own bare slabs", "SiO₂ ends, before relaxing and in one cell of its face, in O, SiO at 1.5 Å, SiO₂ at 2.0 Å, SiO₂ at 2.5 Å", "Zn₂PN₃ ends, before relaxing and in one cell of its face, in Zn₂N₂, P₂N₂ at 1.5 Å, Zn₂N₂ at 3.0 Å"], "other_endings": [], "bonding": "shortest distance across 1.83 Å (Zn–O, the film's atom first); contacts within 1.17 times their covalent radii and 0.7 Å of both atoms' shortest: Zn–O 2.4 per nm² at 1.83–1.92 Å, N–Si 1.2 per nm² at 1.84 Å, Zn–Si 1.2 per nm² at 2.41 Å", "structure": {"cell_A": [[4.954, 0.0, 0.0], [0.0, 16.915, 0.0], [0.0, 0.0, 51.2]], "symbols": "O Si O O Si O O Si O O Si O O Si O O Si O O Si O O Si O O Si O O Si O O Si O O Si O O Si O O Si O O Si O O Si O O Si O O Si O O Si O O Si O O Si O O Si O O Si O O Si O O Si O O Si O O Si O O Si O O Si O O Si O O Si O O Si O O Si O O Si O O Si O O Si O O Si O O Si O O Si O O Si O Zn Zn N N P P N N N N Zn Zn Zn Zn N N P P N N N N Zn Zn Zn Zn N N P P N N N N Zn Zn Zn Zn N N P P N N N N Zn Zn Zn Zn N N P P N N N N Zn Zn Zn Zn N N P P N N N N Zn Zn Zn Zn N N P P N N N N Zn Zn Zn Zn N N P P N N N N Zn Zn Zn Zn N N P P N N N N Zn Zn Zn Zn N N P P N N N N Zn Zn Zn Zn N N P P N N N N Zn Zn Zn Zn N N P P N N N N Zn Zn", "substrate_atoms": 120, "positions_from_the_learned_potential_A": [[3.91, 5.02, 6.83], [4.21, 5.91, 8.05], [3.92, 7.58, 7.99], [0.82, 5.94, 8.59], [1.11, 2.04, 8.9], [4.56, 1.63, 8.8], [2.12, 0.86, 8.8], [3.64, 0.25, 9.03], [3.33, 5.47, 9.41], [1.57, 3.47, 9.25], [1.78, 5.12, 9.54], [3.79, 8.3, 10.58], [1.32, 5.32, 11.07], [3.99, 0.32, 12.11], [3.65, 1.9, 12.12], [0.57, 0.08, 12.55], [0.96, 4.87, 12.56], [4.38, 4.38, 12.65], [1.91, 3.65, 13.02], [3.44, 3.16, 13.12], [3.05, 7.95, 13.13], [1.17, 6.13, 13.54], [1.51, 7.71, 13.56], [3.78, 2.69, 14.62], [1.3, 8.24, 15.07], [3.99, 3.22, 16.13], [3.65, 4.8, 16.15], [0.57, 2.98, 16.56], [0.96, 7.77, 16.57], [4.38, 7.28, 16.66], [1.91, 6.55, 17.04], [3.44, 6.06, 17.13], [3.05, 2.39, 17.14], [1.17, 0.57, 17.55], [1.51, 2.15, 17.57], [3.78, 5.59, 18.64], [1.3, 2.69, 19.08], [3.99, 6.12, 20.14], [3.65, 7.7, 20.17], [0.57, 5.88, 20.58], [0.96, 2.21, 20.59], [4.38, 1.73, 20.68], [1.91, 0.99, 21.05], [3.44, 0.5, 21.15], [3.05, 5.29, 21.16], [1.2, 3.45, 21.54], [1.5, 5.02, 21.6], [3.94, 0.32, 22.65], [1.21, 5.24, 23.2], [4.54, 0.24, 24.14], [4.31, 1.62, 25.03], [1.16, 16.84, 24.16], [1.38, 4.69, 24.71], [0.02, 4.1, 25.46], [2.46, 3.48, 24.9], [3.77, 2.99, 25.7], [3.24, 8.11, 25.14], [1.95, 5.97, 25.5], [1.72, 7.61, 25.37], [2.44, 0.29, 26.45], [3.91, 13.48, 6.83], [4.21, 14.37, 8.05], [3.92, 16.04, 7.99], [0.82, 14.4, 8.59], [1.11, 10.5, 8.9], [4.56, 10.09, 8.8], [2.12, 9.31, 8.8], [3.64, 8.71, 9.03], [3.33, 13.92, 9.41], [1.57, 11.93, 9.25], [1.78, 13.58, 9.54], [3.79, 16.76, 10.58], [1.32, 13.77, 11.07], [3.99, 8.78, 12.11], [3.65, 10.36, 12.12], [0.57, 8.53, 12.55], [0.96, 13.33, 12.56], [4.38, 12.84, 12.65], [1.91, 12.1, 13.02], [3.44, 11.62, 13.12], [3.05, 16.41, 13.13], [1.17, 14.59, 13.54], [1.51, 16.17, 13.56], [3.78, 11.14, 14.62], [1.3, 16.7, 15.07], [3.99, 11.68, 16.13], [3.65, 13.25, 16.15], [0.57, 11.44, 16.56], [0.96, 16.23, 16.57], [4.38, 15.74, 16.66], [1.91, 15.0, 17.04], [3.44, 14.52, 17.13], [3.05, 10.85, 17.14], [1.17, 9.03, 17.55], [1.51, 10.61, 17.57], [3.78, 14.05, 18.64], [1.3, 11.14, 19.08], [3.99, 14.58, 20.14], [3.65, 16.16, 20.17], [0.57, 14.34, 20.58], [0.96, 10.67, 20.59], [4.38, 10.18, 20.68], [1.91, 9.45, 21.05], [3.44, 8.96, 21.15], [3.05, 13.75, 21.16], [1.17, 11.93, 21.56], [1.51, 13.51, 21.6], [3.73, 8.48, 22.63], [1.32, 14.01, 23.12], [4.29, 8.77, 24.12], [4.31, 10.38, 24.37], [0.79, 8.05, 24.09], [1.28, 13.4, 24.62], [4.76, 12.88, 24.99], [2.33, 12.18, 24.75], [3.77, 11.64, 25.29], [3.68, 15.9, 24.71], [1.54, 14.69, 25.63], [2.18, 16.19, 25.26], [0.94, 8.11, 26.62], [1.38, 12.14, 44.25], [3.86, 13.67, 44.25], [3.28, 11.82, 44.37], [0.8, 14.0, 44.37], [1.22, 14.82, 43.05], [3.69, 10.99, 43.05], [2.94, 15.08, 43.04], [0.46, 10.73, 43.04], [0.83, 14.02, 41.67], [3.31, 11.79, 41.67], [3.78, 13.77, 41.46], [1.3, 12.04, 41.46], [1.3, 14.85, 39.92], [3.78, 10.96, 39.92], [3.31, 14.64, 39.74], [0.83, 11.17, 39.74], [1.23, 12.0, 38.41], [3.7, 13.81, 38.41], [2.94, 12.27, 38.4], [0.46, 13.54, 38.41], [0.83, 11.17, 37.08], [3.31, 14.64, 37.08], [3.77, 10.97, 36.9], [1.3, 14.84, 36.9], [1.3, 12.02, 35.32], [3.78, 13.79, 35.32], [3.31, 11.82, 35.15], [0.83, 13.99, 35.15], [1.23, 14.82, 33.82], [3.7, 10.99, 33.82], [2.94, 15.09, 33.82], [0.46, 10.72, 33.82], [0.82, 14.0, 32.5], [3.3, 11.81, 32.5], [3.77, 13.76, 32.29], [1.29, 12.03, 32.29], [1.28, 14.85, 30.73], [3.75, 10.93, 30.71], [3.3, 14.63, 30.6], [0.8, 11.17, 30.6], [1.23, 12.0, 29.25], [3.67, 13.78, 29.24], [2.93, 12.25, 29.35], [0.45, 13.54, 29.28], [0.86, 11.23, 27.92], [3.25, 14.54, 27.92], [3.9, 10.92, 27.54], [1.31, 14.74, 27.8], [1.38, 6.5, 44.25], [3.86, 8.03, 44.25], [3.28, 6.18, 44.37], [0.8, 8.36, 44.37], [1.22, 9.18, 43.05], [3.69, 5.36, 43.05], [2.94, 9.45, 43.04], [0.46, 5.09, 43.04], [0.83, 8.38, 41.67], [3.31, 6.15, 41.67], [3.78, 8.13, 41.46], [1.3, 6.4, 41.46], [1.3, 9.21, 39.92], [3.78, 5.32, 39.92], [3.31, 9.0, 39.74], [0.83, 5.53, 39.74], [1.23, 6.36, 38.41], [3.7, 8.17, 38.41], [2.94, 6.63, 38.4], [0.46, 7.91, 38.41], [0.83, 5.53, 37.08], [3.31, 9.0, 37.08], [3.77, 5.33, 36.9], [1.3, 9.2, 36.9], [1.3, 6.38, 35.32], [3.78, 8.15, 35.32], [3.31, 6.18, 35.15], [0.83, 8.35, 35.15], [1.23, 9.18, 33.82], [3.7, 5.35, 33.82], [2.94, 9.45, 33.82], [0.46, 5.09, 33.82], [0.82, 8.35, 32.51], [3.3, 6.15, 32.48], [3.78, 8.12, 32.34], [1.3, 6.41, 32.33], [1.27, 9.21, 30.74], [3.77, 5.35, 30.69], [3.26, 8.93, 30.66], [0.85, 5.51, 30.65], [1.16, 6.36, 29.27], [3.71, 8.21, 29.27], [2.89, 6.62, 29.18], [0.41, 7.84, 29.4], [0.71, 5.43, 28.03], [3.36, 9.11, 28.05], [3.76, 5.44, 27.8], [1.46, 9.42, 27.77], [1.38, 0.87, 44.25], [3.86, 2.39, 44.25], [3.28, 0.54, 44.37], [0.8, 2.72, 44.37], [1.22, 3.54, 43.05], [3.69, 16.63, 43.05], [2.94, 3.81, 43.04], [0.46, 16.37, 43.04], [0.83, 2.75, 41.67], [3.31, 0.51, 41.67], [3.78, 2.49, 41.46], [1.3, 0.77, 41.46], [1.3, 3.57, 39.92], [3.78, 16.6, 39.92], [3.31, 3.36, 39.74], [0.83, 16.81, 39.74], [1.23, 0.73, 38.41], [3.7, 2.53, 38.41], [2.94, 0.99, 38.4], [0.46, 2.27, 38.41], [0.83, 16.81, 37.08], [3.31, 3.36, 37.08], [3.77, 16.61, 36.9], [1.3, 3.57, 36.9], [1.3, 0.74, 35.32], [3.78, 2.52, 35.32], [3.31, 0.55, 35.15], [0.83, 2.71, 35.15], [1.23, 3.55, 33.82], [3.7, 16.63, 33.82], [2.94, 3.81, 33.82], [0.46, 16.36, 33.82], [0.82, 2.74, 32.47], [3.31, 0.56, 32.49], [3.76, 2.52, 32.17], [1.31, 0.77, 32.33], [1.29, 3.57, 30.7], [3.78, 16.57, 30.72], [3.27, 3.37, 30.26], [0.83, 16.88, 30.63], [1.16, 0.62, 29.17], [3.68, 2.42, 28.99], [2.88, 0.96, 29.16], [0.42, 2.2, 29.04], [0.61, 16.56, 28.07], [3.32, 3.2, 27.49], [3.69, 16.45, 27.68], [1.35, 3.64, 27.88]], "relaxed_positions_A": [[3.91, 5.02, 6.83], [4.21, 5.91, 8.05], [3.92, 7.58, 7.99], [0.82, 5.94, 8.59], [1.11, 2.04, 8.9], [4.56, 1.63, 8.8], [2.12, 0.86, 8.8], [3.64, 0.25, 9.03], [3.33, 5.47, 9.41], [1.57, 3.47, 9.25], [1.78, 5.12, 9.54], [3.79, 8.3, 10.58], [1.32, 5.32, 11.07], [3.99, 0.32, 12.11], [3.65, 1.9, 12.12], [0.57, 0.08, 12.55], [0.96, 4.87, 12.56], [4.38, 4.38, 12.65], [1.91, 3.65, 13.02], [3.44, 3.16, 13.12], [3.05, 7.95, 13.13], [1.17, 6.13, 13.54], [1.51, 7.71, 13.56], [3.78, 2.69, 14.62], [1.3, 8.24, 15.07], [3.99, 3.22, 16.13], [3.65, 4.8, 16.15], [0.57, 2.98, 16.56], [0.96, 7.77, 16.57], [4.38, 7.28, 16.66], [1.91, 6.55, 17.04], [3.44, 6.06, 17.13], [3.05, 2.39, 17.14], [1.17, 0.57, 17.55], [1.51, 2.15, 17.57], [3.78, 5.59, 18.64], [1.3, 2.69, 19.08], [3.99, 6.12, 20.14], [3.65, 7.7, 20.17], [0.57, 5.88, 20.58], [0.96, 2.21, 20.59], [4.38, 1.73, 20.68], [1.91, 0.99, 21.05], [3.44, 0.5, 21.15], [3.05, 5.29, 21.16], [1.2, 3.45, 21.53], [1.5, 5.03, 21.61], [3.94, 0.31, 22.65], [1.19, 5.24, 23.19], [4.53, 0.26, 24.14], [4.29, 1.63, 25.02], [1.15, 16.84, 24.16], [1.35, 4.7, 24.71], [-0.02, 4.12, 25.42], [2.43, 3.49, 24.91], [3.75, 3.0, 25.71], [3.23, 8.11, 25.14], [1.91, 5.98, 25.48], [1.7, 7.61, 25.34], [2.43, 0.27, 26.46], [3.91, 13.48, 6.83], [4.21, 14.37, 8.05], [3.92, 16.04, 7.99], [0.82, 14.4, 8.59], [1.11, 10.5, 8.9], [4.56, 10.09, 8.8], [2.12, 9.31, 8.8], [3.64, 8.71, 9.03], [3.33, 13.92, 9.41], [1.57, 11.93, 9.25], [1.78, 13.58, 9.54], [3.79, 16.76, 10.58], [1.32, 13.77, 11.07], [3.99, 8.78, 12.11], [3.65, 10.36, 12.12], [0.57, 8.53, 12.55], [0.96, 13.33, 12.56], [4.38, 12.84, 12.65], [1.91, 12.1, 13.02], [3.44, 11.62, 13.12], [3.05, 16.41, 13.13], [1.17, 14.59, 13.54], [1.51, 16.17, 13.56], [3.78, 11.14, 14.62], [1.3, 16.7, 15.07], [3.99, 11.68, 16.13], [3.65, 13.25, 16.15], [0.57, 11.44, 16.56], [0.96, 16.23, 16.57], [4.38, 15.74, 16.66], [1.91, 15.0, 17.04], [3.44, 14.52, 17.13], [3.05, 10.85, 17.14], [1.17, 9.03, 17.55], [1.51, 10.61, 17.57], [3.78, 14.05, 18.64], [1.3, 11.14, 19.08], [3.99, 14.58, 20.14], [3.65, 16.16, 20.17], [0.57, 14.34, 20.58], [0.96, 10.67, 20.59], [4.38, 10.18, 20.68], [1.91, 9.45, 21.05], [3.44, 8.96, 21.15], [3.05, 13.75, 21.16], [1.17, 11.94, 21.56], [1.51, 13.51, 21.6], [3.71, 8.5, 22.64], [1.33, 14.0, 23.13], [4.28, 8.76, 24.12], [4.32, 10.38, 24.39], [0.79, 8.05, 24.05], [1.28, 13.4, 24.64], [4.77, 12.88, 25.0], [2.33, 12.18, 24.79], [3.79, 11.63, 25.3], [3.68, 15.91, 24.71], [1.54, 14.69, 25.63], [2.17, 16.19, 25.26], [0.87, 8.16, 26.55], [1.39, 12.14, 44.25], [3.87, 13.66, 44.25], [3.28, 11.81, 44.37], [0.81, 13.99, 44.37], [1.22, 14.82, 43.05], [3.7, 10.99, 43.05], [2.94, 15.08, 43.04], [0.47, 10.72, 43.04], [0.84, 14.02, 41.67], [3.32, 11.78, 41.67], [3.79, 13.77, 41.46], [1.31, 12.04, 41.46], [1.3, 14.84, 39.92], [3.78, 10.96, 39.92], [3.31, 14.63, 39.74], [0.84, 11.17, 39.74], [1.23, 12.0, 38.41], [3.71, 13.8, 38.41], [2.94, 12.26, 38.4], [0.47, 13.54, 38.41], [0.84, 11.17, 37.08], [3.32, 14.63, 37.08], [3.78, 10.96, 36.9], [1.31, 14.84, 36.9], [1.3, 12.01, 35.32], [3.78, 13.79, 35.32], [3.31, 11.82, 35.15], [0.84, 13.98, 35.15], [1.23, 14.82, 33.82], [3.71, 10.98, 33.82], [2.94, 15.08, 33.81], [0.47, 10.72, 33.82], [0.83, 14.0, 32.49], [3.31, 11.8, 32.48], [3.78, 13.75, 32.32], [1.3, 12.02, 32.31], [1.3, 14.85, 30.74], [3.77, 10.92, 30.72], [3.31, 14.62, 30.59], [0.83, 11.16, 30.59], [1.25, 12.0, 29.25], [3.69, 13.76, 29.24], [2.95, 12.24, 29.32], [0.46, 13.51, 29.27], [0.88, 11.22, 27.89], [3.28, 14.53, 27.91], [3.87, 10.97, 27.62], [1.33, 14.74, 27.83], [1.39, 6.5, 44.25], [3.87, 8.03, 44.25], [3.28, 6.17, 44.37], [0.81, 8.35, 44.37], [1.22, 9.18, 43.05], [3.7, 5.35, 43.05], [2.94, 9.44, 43.04], [0.47, 5.08, 43.04], [0.84, 8.38, 41.67], [3.32, 6.15, 41.67], [3.79, 8.13, 41.46], [1.31, 6.4, 41.46], [1.3, 9.2, 39.92], [3.78, 5.32, 39.92], [3.31, 9.0, 39.74], [0.84, 5.53, 39.74], [1.23, 6.36, 38.41], [3.71, 8.16, 38.41], [2.94, 6.62, 38.4], [0.47, 7.9, 38.41], [0.84, 5.53, 37.08], [3.32, 8.99, 37.08], [3.78, 5.32, 36.9], [1.31, 9.2, 36.9], [1.3, 6.37, 35.32], [3.78, 8.15, 35.32], [3.31, 6.18, 35.15], [0.84, 8.35, 35.15], [1.23, 9.18, 33.82], [3.71, 5.35, 33.82], [2.94, 9.44, 33.81], [0.47, 5.08, 33.82], [0.82, 8.35, 32.5], [3.31, 6.14, 32.47], [3.78, 8.11, 32.37], [1.31, 6.41, 32.35], [1.29, 9.19, 30.75], [3.79, 5.34, 30.7], [3.28, 8.92, 30.66], [0.86, 5.54, 30.64], [1.19, 6.35, 29.25], [3.72, 8.18, 29.28], [2.91, 6.63, 29.17], [0.42, 7.85, 29.35], [0.75, 5.43, 28.01], [3.32, 9.17, 28.11], [3.79, 5.39, 27.82], [1.39, 9.36, 27.83], [1.39, 0.86, 44.25], [3.87, 2.39, 44.25], [3.28, 0.54, 44.37], [0.81, 2.71, 44.37], [1.22, 3.54, 43.05], [3.7, 16.63, 43.05], [2.94, 3.8, 43.04], [0.47, 16.36, 43.04], [0.84, 2.74, 41.67], [3.32, 0.51, 41.67], [3.79, 2.49, 41.46], [1.31, 0.76, 41.46], [1.3, 3.57, 39.92], [3.78, 16.6, 39.92], [3.31, 3.36, 39.74], [0.84, 16.8, 39.74], [1.23, 0.72, 38.41], [3.71, 2.53, 38.41], [2.94, 0.99, 38.4], [0.47, 2.26, 38.41], [0.84, 16.8, 37.08], [3.32, 3.36, 37.08], [3.78, 16.6, 36.9], [1.31, 3.56, 36.9], [1.3, 0.74, 35.32], [3.78, 2.51, 35.32], [3.31, 0.54, 35.15], [0.84, 2.71, 35.15], [1.23, 3.54, 33.82], [3.71, 16.62, 33.82], [2.94, 3.81, 33.81], [0.47, 16.36, 33.82], [0.83, 2.73, 32.45], [3.32, 0.54, 32.47], [3.77, 2.51, 32.2], [1.31, 0.76, 32.34], [1.32, 3.6, 30.73], [3.78, 16.56, 30.73], [3.29, 3.37, 30.25], [0.83, 16.86, 30.6], [1.18, 0.64, 29.18], [3.7, 2.41, 29.0], [2.88, 0.96, 29.15], [0.43, 2.19, 29.02], [0.63, 16.57, 28.05], [3.34, 3.2, 27.49], [3.71, 16.44, 27.68], [1.38, 3.63, 27.9]], "largest_force_eV_per_A": 0.078}, "notes_on_the_results": {"warnings": ["The slab of SiO₂ carries a field, by which its levels are put 1.01 eV higher at the interface than in its middle. The values are less sure for that.", "Alone, the slab of SiO₂ has states deep in its gap, as a face that isn't fully reconstructed does. Its bare levels, the dipole and the work may therefore be far from a real surface's, and so may the line-up where the crystals hardly bond.", "The joined cell has next to no gap in r²SCAN, so the offsets depend on how the states there are filled.", "The joined cell has rearranged, moving an atom of O in SiO₂ by 1.3 Å, and another search could end elsewhere.", "Alone, the slab of SiO₂ has rearranged, moving an atom of O by 2.7 Å. Its bare levels are that slab's, and the work is measured against it.", "The method joins the film to the table's slab again only where under 0.5 J/m² of work is left, so this joined cell is the search's own, and may not be the lowest. A lower one would have a higher work, and could have another line-up and dipole.", "The comparison with measurements had each search's own bare slabs and joined cell, so it doesn't test a work that is found this way."]}, "run_times": ["structure search with the learned potential PET-MAD and D3 (264 atoms): 618 s on 16 vCPUs (Intel Xeon).", "r²SCAN+rVV10 potentials and edges of a bulk crystal in our DFT code, 2 runs (12 atoms): 4 to 5 s each on 16 vCPUs (AMD EPYC).", "HSE06 band edges of a bulk crystal in our DFT code, 2 runs (12 atoms): 8 to 9 s each on 16 vCPUs (AMD EPYC).", "r²SCAN+rVV10 relaxation of a slab in our DFT code, 3 runs (120 to 264 atoms): 131 to 1,076 s each on 16 vCPUs (AMD EPYC).", "r²SCAN+rVV10 single point of a slab in our DFT code, 3 runs (120 to 264 atoms): 43 to 426 s each on 16 vCPUs (AMD EPYC, Intel Xeon).", "r²SCAN+rVV10 single point of the table's slab in our DFT code (120 atoms): 96 s on 16 vCPUs (Intel Xeon).", "HSE06 band edges of SiO₂, at listed points and over the zone, in our DFT code (12 atoms): 13 s on 16 vCPUs (AMD EPYC).", "HSE06 band edges of Zn₂PN₃, at listed points and over the zone, in our DFT code (12 atoms): 16 s on 16 vCPUs (AMD EPYC)."]}